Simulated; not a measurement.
{"formula": "Sn5Te7", "space_group": "P-3m1", "property": "Bader charges", "method": {"name": "r²SCAN+rVV10, with Bader's analysis of the density", "program": "our DFT code", "known_error": "In our tests on over 100 crystals, our DFT code's and VASP's mean charges of an element differed by 0.01 e in the median, and by about 0.3 e at most, in perchlorates, where our DFT code's match a calculation with all the electrons."}, "notes": ["Sites are numbered by element in the order of the structure's list, and are given only where an element's atoms differ by 0.05 e or more.", "A Bader charge is not an oxidation state: in a salt it's usually smaller, and in an alloy it also counts how the atoms share the space.", "Our own script averages the atoms' charges, and gives any maximum of the density on a bond between two like atoms of a non-metal or metalloid to those atoms.", "Electrons between the atoms, as in an electride, count as an atom's unless the density has a maximum there.", "The values leave out spin–orbit coupling."], "values": {"mean_charges_e": {"Sn": 0.71, "Te": -0.51}, "charges_of_unlike_sites_e": {"Te1": -0.56, "Te2": -0.46, "Te3": -0.45, "Te4": -0.58}, "mean_basin_volumes_Å3": {"Sn": 23.7, "Te": 37.4}}, "structure": {"cell": {"a": 4.265, "c": 24.149}, "sites": [["Sn", "1a", 0, 0, 0], ["Sn", "2d", "1/3", "2/3", 0.1615], ["Sn", "2d", "1/3", "2/3", 0.42], ["Te", "1b", 0, 0, 0.5], ["Te", "2c", 0, 0, 0.2293], ["Te", "2d", "1/3", "2/3", 0.6482], ["Te", "2d", "1/3", "2/3", 0.9241]], "relaxed_in": "r²SCAN+rVV10", "starting_structure": "a guess, made by putting other elements into another crystal's structure, and relaxing or resizing it with learned potentials"}, "ground_state": {"method": "r²SCAN+rVV10", "program": "our DFT code", "energy_above_hull_meV_per_atom": 0, "magnetic_order": "none"}, "run_times": {"this_property": ["Our DFT code, r²SCAN+rVV10 single point with Bader charges (12 atoms, 288 k-points): 13 s on 16 vCPUs (AMD EPYC)."]}}